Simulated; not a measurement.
{"material": "Fd-3m CoAl₂O₄(110) on P-4m2 InGaSb₂(100) [zincblende (110)]", "family": "junctions of semiconductors and insulators", "design": {"substrate": "InGaSb2", "film": "CoAl2O4", "fit": 1}, "method": "One abrupt interface between two stoichiometric slabs in vacuum, at 0 K, with the film strained to the substrate. Indices are on the axes of each space group's standard setting. Each crystal was relaxed beforehand in r²SCAN+rVV10 in VASP. The learned potential PET-MAD ranked its faces and endings, and with D3 chose the arrangement, and but for magnetic metals and some other magnets set the film's thinning and inner displacements and each slab's far face, which DFT holds as they are. r²SCAN+rVV10 in our DFT code (PAW, 480 eV, dipole correction) relaxed up to 6 Å on each side of the interface, and the same atoms of each slab alone, for up to three pairs of endings. The values are those of the pair with the highest work of separation less the cost of its two cuts, which is the potential's less what the bare slabs gain in DFT. Band edges are those of the unstrained bulk crystals in HSE06, plus any spin–orbit shift from r²SCAN in VASP, lined up by the atoms' potentials in each slab's middle, and followed to the interface along any field there.", "check_against_measurements": {"summary": "The valence offsets were compared with published measurements on 103 pairs, whatever face was measured, and the conduction offsets on 40, many of them derived from measured gaps. They were 0.91 and 0.93 eV off (root mean square). Half of the valence offsets were within 0.38 eV, but 19 missed by over 1 eV, and the worst by 3.9 eV. Sorted afterwards, those with a face that is said to be made neutral by a partly filled plane, or with a warning of a field, did no better than predicting no change, and those with a gap of over 6 eV were about 1.2 eV off. The work and the dipole are unchecked. About a fifth of the library was added after this comparison: most of its magnets, ordered alloys and semimetals, every crystal of over 24 atoms, and those with Pr, Nd or a noble gas.", "properties": {"valence offset": {"bar": "missed, with a mean error in a change of 0.92 eV, against a bar of 0.35 and 1.76 for predicting no change", "least_change_taken_as_resolved": "0.95 eV"}, "conduction offset": {"bar": "missed, with a mean error in a change of 0.70 eV, against a bar of 0.35 and 1.42 for predicting no change", "least_change_taken_as_resolved": "0.95 eV"}}}, "known_limit": "Our DFT code often warns that a k-mesh, which is shifted off Γ, lacks the crystal's symmetry. For 107 bulk crystals with that warning, the HSE06 gaps were within 0.1 eV of VASP's. Its effect on the slabs is untested.", "warnings": ["HSE06 can miss a magnet's gap by over 1 eV. It makes those of iron(III)'s and chromium(III)'s oxides too wide, and those of manganese(II)'s compounds too narrow.", "Under this face, InGaSb₂'s ordered cell has planes with unlike shares of In and Ga, where a random alloy's are alike. So its bare levels and the values belong to this ordering and ending, and needn't be the alloy's.", "InGaSb₂ is a small ordered cell, which stands for a crystal whose mixed atoms are usually disordered. Its gap and band edges may differ from a random one's by a few tenths of an eV.", "Nothing tests how far the two crystals would react in time, or whether this interface could be grown. Other faces, endings or oxygen contents can give very different values."], "caution": "Some of these results are doubtful; see the notes after them.", "substrate": {"formula": "InGaSb2", "space_group": "P-4m2", "lattice_lengths_A": [4.445, 4.445, 6.388], "face": "(100)", "cells_in_the_ending": 1, "outer_planes_before_relaxing": "InSb, GaSb at 2.2 Å", "on_the_relaxed_bare_face": "each element's outermost atom lies at a depth of 0.0 Å for Sb, 0.7 Å for In and 2.4 Å for Ga", "hse06_gap_eV": 0.11, "r2scan_rvv10_gap_without_spin_orbit_coupling_eV": 0.06, "spin_orbit_coupling_included": true, "bare_ionisation_energy_eV": 4.44, "bare_electron_affinity_eV": 4.32}, "film": {"formula": "CoAl2O4", "space_group": "Fd-3m", "lattice_lengths_A": [8.068, 8.068, 8.068], "face": "(110)", "cells_in_the_ending": 1, "outer_planes_before_relaxing": "AlO, O at 0.3 Å, Co₂Al₂O₄ at 1.6 Å, Al₂O₂ at 2.9 Å (the cut goes through a plane of Al₂O₂, and leaves it partly filled, with AlO)", "on_the_relaxed_bare_face": "each element's outermost atom lies at a depth of 0.0 Å for O, 0.4 Å for Al and 1.3 Å for Co", "space_group_note": "The group is that without the spins. The cell was relaxed in a magnetic order of lower symmetry.", "note": "The lattice lengths are the unstrained crystal's, and the bare levels the strained film's.", "hse06_gap_eV": 5.09, "r2scan_rvv10_gap_without_spin_orbit_coupling_eV": 2.26, "spin_orbit_coupling_included": false, "bare_ionisation_energy_eV": 6.64, "bare_electron_affinity_eV": 1.55}, "fit": "2 cells of CoAl₂O₄(110) on 3 of InGaSb₂(100), with [001] along [011], in 85.2 Å² and 256 atoms; the film is strained by −3.0% and −4.6% in the plane and +2.7% along its normal", "values": {"valence_offset_eV": -2.64, "conduction_offset_eV": 2.34, "work_of_separation_J_per_m2": 0.64, "shortest_distance_across_A": 2.11, "interface_dipole_eV": -0.44, "alignment": "straddling (type I), with the lower conduction edge in InGaSb₂ and the higher valence edge in InGaSb₂"}, "standard_errors": {"valence_offset_eV": 0.02, "conduction_offset_eV": 0.02, "interface_dipole_eV": 0.05, "shortest_distance_across_A": 0.1}, "definitions": {"valence_offset_eV": "The film's valence edge less the substrate's.", "conduction_offset_eV": "The film's conduction edge less the substrate's.", "work_of_separation_J_per_m2": "The energy to part the interface into two relaxed slabs, with the film still strained.", "shortest_distance_across_A": "The shortest distance between an atom of the substrate and one of the film.", "interface_dipole_eV": "How far joining raises the film's levels against the substrate's, from where a common vacuum level puts them.", "standard_errors": "Rough allowances for tied endings, a field in a slab, charge in r²SCAN's bands or a semimetal's gap on the k-mesh. They aren't statistical, and leave out the method's own error."}, "search": ["the learned potential PET-MAD, with D3's dispersion, relaxed 32 placings of 2 pairs of endings, and has a work of separation of 0.62 J/m² for this one", "InGaSb₂ ends, before relaxing and in one cell of its face, in InSb, GaSb at 2.2 Å", "CoAl₂O₄ ends, before relaxing and in one cell of its face, in AlO, O at 0.3 Å, Co₂Al₂O₄ at 1.6 Å, Al₂O₂ at 2.9 Å (the cut goes through a plane of Al₂O₂, and leaves it partly filled, with AlO)", "InGaSb₂'s indices are on its ordered cell's axes, and its (100) is the (110) face of its parent zincblende", "the potential has no spin, and was given Zn in place of Co"], "other_endings": ["in the same DFT with InGaSb₂ ending in GaSb, InSb at 2.2 Å, which ranks 0.01 J/m² behind: valence offset −2.59 eV, conduction offset +2.38 eV, dipole −0.54 eV and work of separation 0.63 J/m², with a bare ionisation energy of 4.59 eV for InGaSb₂ and O–Ga nearest across (its joined cell's furthest atom, of O, moved 1.16 Å; less sure, for states deep in a bare slab's gap)", "another pair of endings ties with the first, in this ranking or in the potential's alone, so its values could have come first"], "bonding": "shortest distance across 2.11 Å (O–In, the film's atom first); contacts within 1.17 times their covalent radii and 0.7 Å of both atoms' shortest: O–In 2.3 per nm² at 2.11–2.20 Å, Al–Sb 1.2 per nm² at 2.69 Å, Co–Sb 1.2 per nm² at 2.89 Å", "magnetism": ["bulk CoAl₂O₄ is antiferromagnetic, with 2.6 µB on Co, which came lowest from 2 collinear starts in VASP's r²SCAN before it was relaxed, by 16 meV for each magnetic atom; longer and non-collinear orders weren't tried, and the real crystal's may differ", "in our DFT code's spheres, which differ from VASP's, its magnetic atoms nearest the interface have 2.3 to 2.5 µB on Co, against 2.4 µB on Co at the bare face; inside the slab they have 2.4 µB on Co", "CoAl₂O₄'s cells are counted as magnetic ones, and its slab's moments needn't cancel", "with spins started as in the bulk, the joined cell has 0.0 µB, and its parts 0.0"], "moments_of_the_structures_atoms_bohr_magnetons": [-0.0, -0.0, -0.0, -0.0, 0.0, -0.0, -0.0, 0.0, 0.0, -0.0, -0.0, 0.0, 0.0, -0.0, 0.0, 0.0, 0.0, -0.0, -0.0, 0.0, -0.0, -0.0, -0.0, -0.0, -0.0, -0.0, -0.0, -0.0, -0.0, -0.0, -0.0, -0.0, -0.0, 0.0, -0.0, -0.0, -0.0, -0.0, 0.0, -0.0, -0.0, -0.0, -0.0, -0.0, -0.0, -0.0, -0.0, -0.0, -0.0, -0.0, -0.0, -0.0, -0.0, -0.0, -0.0, -0.0, -0.01, -0.0, -0.0, -0.01, 0.06, 0.0, -0.01, 2.36, -2.34, 0.0, 0.0, -0.07, 0.07, 0.07, -0.06, -0.04, 0.04, 0.0, -0.0, 0.04, -0.06, 2.38, -2.35, -0.0, -0.0, -0.07, 0.07, 0.06, -0.07, -0.05, 0.05, 0.0, -0.0, 0.06, -0.06, 2.37, -2.37, -0.0, -0.0, -0.07, 0.07, 0.06, -0.06, -0.05, 0.05, -0.0, -0.0, 0.05, -0.05, 2.37, -2.37, -0.0, 0.0, -0.07, 0.07, 0.06, -0.06, -0.05, 0.05, -0.0, -0.0, 0.05, -0.05, 2.36, -2.37, 0.0, 0.0, -0.07, 0.07, 0.06, -0.06, -0.05, 0.05, 0.0, 0.0, 0.06, -0.05, 2.37, -2.37, -0.0, -0.0, -0.07, 0.07, 0.07, -0.06, -0.05, 0.04, -0.0, 0.0, 0.05, -0.05, 2.37, -2.48, 0.0, 0.0, -0.06, 0.07, 0.07, -0.05, -0.01, 0.0, 0.06, 0.06, 0.0, -0.01, 2.36, -2.34, 0.0, 0.0, -0.07, 0.07, 0.07, -0.06, -0.04, 0.04, 0.0, -0.0, 0.04, -0.06, 2.38, -2.35, -0.0, -0.0, -0.07, 0.07, 0.06, -0.07, -0.05, 0.05, 0.0, -0.0, 0.06, -0.06, 2.37, -2.37, -0.0, -0.0, -0.07, 0.07, 0.06, -0.06, -0.05, 0.05, -0.0, -0.0, 0.05, -0.05, 2.37, -2.37, 0.0, 0.0, -0.07, 0.07, 0.06, -0.06, -0.05, 0.05, -0.0, -0.0, 0.05, -0.05, 2.37, -2.37, -0.0, 0.0, -0.07, 0.07, 0.06, -0.06, -0.05, 0.05, 0.0, 0.0, 0.05, -0.05, 2.38, -2.37, -0.0, -0.0, -0.07, 0.06, 0.06, -0.07, -0.05, 0.05, 0.0, 0.0, 0.04, -0.03, 2.31, -2.39, 0.0, 0.0, -0.06, 0.07, 0.05, -0.04, -0.0, 0.0, -0.03], "structure": {"cell_A": [[4.445, 6.388, 0.0], [-8.889, 6.388, 0.0], [0.0, 0.0, 57.6]], "symbols": "Ga Sb In Sb Ga Sb In Sb Ga Sb In Sb Ga Sb In Sb Ga Sb In Sb Ga Sb In Sb Ga Sb In Sb Ga Sb In Sb Ga Sb In Sb Ga Sb In Sb Ga Sb In Sb Ga Sb In Sb Ga Sb In Sb Ga Sb In Sb Ga Sb In Sb O Al O Co Co Al Al O O O O O O Al Al O O Co Co Al Al O O O O O O Al Al O O Co Co Al Al O O O O O O Al Al O O Co Co Al Al O O O O O O Al Al O O Co Co Al Al O O O O O O Al Al O O Co Co Al Al O O O O O O Al Al O O Co Co Al Al O O O O O Al O O Al O Co Co Al Al O O O O O O Al Al O O Co Co Al Al O O O O O O Al Al O O Co Co Al Al O O O O O O Al Al O O Co Co Al Al O O O O O O Al Al O O Co Co Al Al O O O O O O Al Al O O Co Co Al Al O O O O O O Al Al O O Co Co Al Al O O O O O Al O", "substrate_atoms": 60, "positions_from_the_learned_potential_A": [[-2.23, 9.15, 8.16], [-4.45, 7.95, 7.3], [-4.44, 6.47, 9.73], [-2.22, 11.12, 9.89], [-2.22, 9.58, 12.06], [-4.44, 8.1, 12.06], [-4.44, 6.39, 14.28], [-2.22, 11.07, 14.28], [-2.22, 9.58, 16.5], [-4.44, 8.1, 16.5], [-4.44, 6.39, 18.73], [-2.22, 11.07, 18.73], [-2.22, 9.58, 20.95], [-4.44, 8.1, 20.95], [-4.42, 6.38, 23.17], [-2.22, 11.11, 23.07], [-2.15, 9.5, 25.17], [-4.44, 8.23, 25.28], [-4.22, 6.56, 27.46], [-6.44, 4.97, 26.89], [-6.67, 9.15, 8.16], [-0.0, 1.56, 7.3], [0.0, 0.08, 9.73], [2.22, 4.74, 9.89], [2.22, 3.19, 12.06], [0.0, 1.71, 12.06], [0.0, 0.0, 14.28], [2.22, 4.68, 14.28], [2.22, 3.19, 16.5], [0.0, 1.71, 16.5], [0.0, 0.0, 18.73], [2.22, 4.68, 18.73], [2.22, 3.19, 20.95], [0.0, 1.71, 20.95], [-0.02, 0.05, 23.22], [2.21, 4.69, 23.14], [2.19, 3.29, 25.4], [-0.08, 1.83, 25.44], [-4.57, 12.29, 27.0], [2.31, 4.22, 27.84], [-2.23, 2.76, 8.16], [-0.0, 7.95, 7.3], [0.0, 6.47, 9.73], [-2.22, 4.74, 9.89], [-2.22, 3.19, 12.06], [-0.0, 8.1, 12.06], [-0.0, 6.39, 14.28], [-2.22, 4.68, 14.28], [-2.22, 3.19, 16.5], [-0.0, 8.1, 16.5], [-0.0, 6.39, 18.73], [-2.22, 4.68, 18.73], [-2.22, 3.19, 20.95], [-0.0, 8.1, 20.95], [0.02, 6.42, 23.22], [-2.2, 4.68, 23.24], [-2.3, 3.32, 25.6], [0.05, 8.05, 25.52], [0.34, 6.19, 27.69], [-2.16, 4.77, 28.02], [-5.34, 6.49, 50.3], [-6.17, 5.18, 49.68], [-2.76, 10.09, 49.72], [-4.56, 7.53, 48.93], [-7.75, 7.61, 48.37], [-3.93, 10.6, 48.35], [-1.88, 9.15, 48.36], [-5.18, 4.31, 48.45], [-2.73, 7.62, 48.41], [-5.09, 9.29, 48.4], [-7.3, 5.8, 48.42], [-2.75, 10.09, 47.07], [-5.1, 11.51, 47.29], [-6.2, 9.95, 47.11], [-6.16, 5.21, 46.92], [-5.12, 6.7, 46.85], [-7.23, 8.46, 46.82], [-4.58, 12.29, 45.56], [-3.36, 9.19, 45.48], [-3.94, 6.01, 45.56], [-6.14, 7.6, 45.56], [-5.23, 9.22, 45.54], [-7.13, 5.98, 45.52], [-5.12, 4.54, 45.52], [-2.73, 7.43, 45.55], [-7.22, 8.47, 44.27], [-5.11, 6.71, 44.27], [-6.16, 5.2, 44.08], [-6.16, 9.99, 44.08], [-5.11, 11.5, 43.9], [-2.77, 10.07, 43.9], [-4.57, 7.53, 42.62], [-7.76, 7.65, 42.62], [-3.94, 10.78, 42.62], [-1.72, 9.19, 42.62], [-5.2, 4.42, 42.62], [-2.68, 7.57, 42.62], [-5.13, 9.34, 42.62], [-7.2, 5.84, 42.62], [-2.78, 10.07, 41.34], [-5.11, 11.5, 41.34], [-6.16, 9.99, 41.15], [-6.16, 5.2, 41.15], [-5.11, 6.71, 40.97], [-7.22, 8.47, 40.97], [-4.57, 12.32, 39.69], [-3.32, 9.25, 39.69], [-3.94, 5.99, 39.69], [-6.16, 7.59, 39.69], [-5.2, 9.21, 39.69], [-7.12, 5.98, 39.69], [-5.13, 4.55, 39.69], [-2.76, 7.43, 39.69], [-7.22, 8.47, 38.41], [-5.11, 6.71, 38.41], [-6.16, 5.2, 38.23], [-6.16, 9.99, 38.23], [-5.11, 11.5, 38.04], [-2.77, 10.07, 38.04], [-4.57, 7.53, 36.76], [-7.76, 7.65, 36.76], [-3.94, 10.78, 36.76], [-1.72, 9.19, 36.76], [-5.2, 4.42, 36.76], [-2.68, 7.57, 36.76], [-5.13, 9.34, 36.76], [-7.2, 5.84, 36.76], [-2.78, 10.07, 35.48], [-5.11, 11.5, 35.48], [-6.16, 9.99, 35.3], [-6.16, 5.2, 35.3], [-5.11, 6.71, 35.11], [-7.22, 8.47, 35.11], [-4.54, 12.33, 33.89], [-3.36, 9.19, 33.89], [-3.93, 6.01, 33.8], [-6.17, 7.58, 33.82], [-5.24, 9.18, 33.84], [-7.11, 5.98, 33.85], [-5.11, 4.56, 33.83], [-2.71, 7.42, 33.81], [-7.3, 8.39, 32.5], [-5.09, 6.72, 32.53], [-6.13, 5.24, 32.41], [-6.19, 9.87, 32.32], [-5.03, 11.48, 32.24], [-2.7, 10.11, 32.33], [-4.52, 7.57, 30.78], [0.89, 1.32, 30.72], [-3.9, 10.66, 31.06], [-1.84, 9.18, 31.02], [-5.14, 4.34, 30.86], [-2.63, 7.6, 30.96], [-5.07, 9.35, 31.03], [-7.27, 5.88, 30.93], [-2.81, 10.06, 29.75], [-6.19, 5.17, 29.58], [-5.25, 6.65, 29.28], [-0.89, 3.3, 50.3], [-1.72, 1.98, 49.68], [1.68, 6.9, 49.72], [-0.11, 4.33, 48.93], [-3.31, 4.42, 48.37], [0.52, 7.41, 48.35], [2.57, 5.96, 48.36], [-0.74, 1.11, 48.45], [1.72, 4.42, 48.41], [-0.64, 6.1, 48.4], [-2.85, 2.6, 48.42], [1.7, 6.89, 47.07], [-0.66, 8.32, 47.29], [-1.76, 6.76, 47.11], [-1.71, 2.02, 46.92], [-0.67, 3.51, 46.85], [-2.79, 5.26, 46.82], [-0.14, 9.1, 45.56], [1.08, 5.99, 45.48], [0.5, 2.82, 45.56], [-1.7, 4.41, 45.56], [-0.78, 6.03, 45.54], [-2.69, 2.79, 45.52], [-0.67, 1.34, 45.52], [1.71, 4.23, 45.55], [-2.78, 5.28, 44.27], [-0.66, 3.52, 44.27], [-1.72, 2.0, 44.08], [-1.72, 6.79, 44.08], [-0.66, 8.31, 43.9], [1.67, 6.88, 43.9], [-0.12, 4.33, 42.62], [-3.32, 4.46, 42.62], [0.5, 7.59, 42.62], [2.73, 5.99, 42.62], [-0.76, 1.22, 42.62], [1.77, 4.38, 42.62], [-0.68, 6.15, 42.62], [-2.76, 2.64, 42.62], [1.67, 6.88, 41.34], [-0.66, 8.31, 41.34], [-1.72, 6.79, 41.15], [-1.72, 2.0, 41.15], [-0.66, 3.52, 40.97], [-2.77, 5.28, 40.97], [-0.12, 9.13, 39.69], [1.13, 6.06, 39.69], [0.5, 2.8, 39.69], [-1.72, 4.4, 39.69], [-0.76, 6.01, 39.69], [-2.68, 2.78, 39.69], [-0.68, 1.36, 39.69], [1.69, 4.24, 39.69], [-2.78, 5.28, 38.41], [-0.66, 3.52, 38.41], [-1.72, 2.0, 38.23], [-1.72, 6.79, 38.23], [-0.66, 8.31, 38.04], [1.67, 6.88, 38.04], [-0.12, 4.33, 36.76], [-3.32, 4.46, 36.76], [0.5, 7.59, 36.76], [2.73, 5.99, 36.76], [-0.76, 1.22, 36.76], [1.77, 4.38, 36.76], [-0.68, 6.15, 36.76], [-2.76, 2.64, 36.76], [1.67, 6.88, 35.48], [-0.66, 8.31, 35.48], [-1.72, 6.79, 35.3], [-1.72, 2.0, 35.3], [-0.66, 3.52, 35.11], [-2.77, 5.28, 35.11], [-0.2, 9.12, 33.83], [1.11, 6.0, 33.88], [0.51, 2.8, 33.82], [-1.71, 4.43, 33.84], [-0.76, 6.03, 33.82], [-2.74, 2.82, 33.92], [-0.72, 1.35, 33.82], [1.71, 4.22, 33.83], [-2.77, 5.23, 32.49], [-0.68, 3.51, 32.57], [-1.83, 2.12, 32.56], [-1.71, 6.74, 32.26], [-0.58, 8.35, 32.06], [1.76, 6.92, 32.21], [-0.13, 4.27, 30.74], [-3.21, 4.49, 30.7], [0.53, 7.51, 30.93], [2.66, 5.79, 31.18], [3.51, 6.73, 30.03], [1.73, 4.39, 31.07], [-0.53, 6.1, 30.99], [-2.59, 2.6, 30.99], [1.07, 7.56, 29.21], [-1.7, 1.88, 29.55], [-0.13, 2.67, 29.67]], "relaxed_positions_A": [[-2.23, 9.15, 8.16], [-4.45, 7.95, 7.3], [-4.44, 6.47, 9.73], [-2.22, 11.12, 9.89], [-2.22, 9.58, 12.06], [-4.44, 8.1, 12.06], [-4.44, 6.39, 14.28], [-2.22, 11.07, 14.28], [-2.22, 9.58, 16.5], [-4.44, 8.1, 16.5], [-4.44, 6.39, 18.73], [-2.22, 11.07, 18.73], [-2.22, 9.58, 20.95], [-4.44, 8.1, 20.95], [-4.42, 6.39, 23.17], [-2.2, 11.1, 23.08], [-2.14, 9.49, 25.16], [-4.42, 8.23, 25.27], [-4.22, 6.55, 27.41], [-6.46, 4.97, 26.9], [-6.67, 9.15, 8.16], [-0.0, 1.56, 7.3], [0.0, 0.08, 9.73], [2.22, 4.74, 9.89], [2.22, 3.19, 12.06], [0.0, 1.71, 12.06], [0.0, 0.0, 14.28], [2.22, 4.68, 14.28], [2.22, 3.19, 16.5], [0.0, 1.71, 16.5], [0.0, 0.0, 18.73], [2.22, 4.68, 18.73], [2.22, 3.19, 20.95], [0.0, 1.71, 20.95], [-0.01, 0.05, 23.23], [2.22, 4.69, 23.14], [2.2, 3.28, 25.39], [-0.08, 1.84, 25.46], [-4.57, 12.34, 27.04], [2.33, 4.22, 27.83], [-2.23, 2.76, 8.16], [-0.0, 7.95, 7.3], [0.0, 6.47, 9.73], [-2.22, 4.74, 9.89], [-2.22, 3.19, 12.06], [0.0, 8.1, 12.06], [0.0, 6.39, 14.28], [-2.22, 4.68, 14.28], [-2.22, 3.19, 16.5], [0.0, 8.1, 16.5], [0.0, 6.39, 18.73], [-2.22, 4.68, 18.73], [-2.22, 3.19, 20.95], [0.0, 8.1, 20.95], [0.02, 6.42, 23.21], [-2.21, 4.69, 23.24], [-2.3, 3.33, 25.58], [0.06, 8.04, 25.52], [0.31, 6.17, 27.66], [-2.17, 4.73, 28.02], [-5.34, 6.49, 50.32], [-6.17, 5.18, 49.7], [-2.76, 10.1, 49.74], [-4.56, 7.53, 48.95], [-7.76, 7.61, 48.39], [-3.93, 10.61, 48.37], [-1.88, 9.15, 48.38], [-5.18, 4.31, 48.47], [-2.73, 7.62, 48.43], [-5.09, 9.29, 48.42], [-7.3, 5.8, 48.44], [-2.75, 10.09, 47.09], [-5.1, 11.51, 47.31], [-6.2, 9.95, 47.13], [-6.16, 5.21, 46.94], [-5.12, 6.7, 46.87], [-7.24, 8.46, 46.84], [-4.59, 12.29, 45.58], [-3.37, 9.19, 45.5], [-3.95, 6.02, 45.58], [-6.14, 7.6, 45.58], [-5.23, 9.23, 45.56], [-7.14, 5.98, 45.54], [-5.12, 4.54, 45.54], [-2.74, 7.43, 45.57], [-7.22, 8.47, 44.29], [-5.11, 6.71, 44.29], [-6.17, 5.2, 44.1], [-6.17, 9.99, 44.1], [-5.11, 11.5, 43.92], [-2.78, 10.07, 43.92], [-4.57, 7.53, 42.64], [-7.76, 7.65, 42.64], [-3.95, 10.79, 42.64], [-1.72, 9.19, 42.64], [-5.21, 4.42, 42.64], [-2.68, 7.58, 42.64], [-5.13, 9.35, 42.64], [-7.21, 5.84, 42.64], [-2.78, 10.07, 41.36], [-5.11, 11.5, 41.36], [-6.17, 9.99, 41.17], [-6.17, 5.2, 41.17], [-5.11, 6.71, 40.99], [-7.22, 8.47, 40.99], [-4.57, 12.32, 39.71], [-3.32, 9.25, 39.71], [-3.95, 6.0, 39.71], [-6.17, 7.59, 39.71], [-5.21, 9.21, 39.71], [-7.13, 5.98, 39.71], [-5.13, 4.56, 39.71], [-2.76, 7.43, 39.71], [-7.22, 8.47, 38.43], [-5.11, 6.71, 38.43], [-6.17, 5.2, 38.25], [-6.17, 9.99, 38.25], [-5.11, 11.5, 38.06], [-2.78, 10.07, 38.06], [-4.57, 7.53, 36.78], [-7.76, 7.65, 36.78], [-3.95, 10.79, 36.78], [-1.72, 9.19, 36.78], [-5.21, 4.42, 36.78], [-2.68, 7.58, 36.78], [-5.13, 9.35, 36.78], [-7.21, 5.84, 36.78], [-2.78, 10.07, 35.5], [-5.11, 11.5, 35.5], [-6.17, 9.99, 35.32], [-6.17, 5.2, 35.32], [-5.11, 6.71, 35.13], [-7.22, 8.47, 35.13], [-4.56, 12.32, 33.87], [-3.35, 9.2, 33.89], [-3.93, 6.01, 33.82], [-6.18, 7.58, 33.83], [-5.25, 9.19, 33.85], [-7.11, 5.97, 33.86], [-5.11, 4.57, 33.85], [-2.71, 7.42, 33.83], [-7.31, 8.39, 32.51], [-5.09, 6.73, 32.55], [-6.13, 5.25, 32.39], [-6.2, 9.86, 32.31], [-5.05, 11.47, 32.21], [-2.69, 10.11, 32.32], [-4.53, 7.55, 30.75], [0.79, 1.27, 30.73], [-3.89, 10.64, 31.05], [-1.84, 9.18, 31.01], [-5.13, 4.35, 30.87], [-2.64, 7.6, 30.99], [-5.06, 9.33, 31.05], [-7.27, 5.87, 30.93], [-2.79, 10.04, 29.75], [-6.19, 5.16, 29.57], [-5.23, 6.63, 29.26], [-0.89, 3.3, 50.32], [-1.73, 1.99, 49.7], [1.68, 6.9, 49.74], [-0.12, 4.34, 48.95], [-3.31, 4.42, 48.39], [0.51, 7.41, 48.37], [2.56, 5.96, 48.38], [-0.74, 1.12, 48.47], [1.71, 4.43, 48.43], [-0.65, 6.1, 48.42], [-2.86, 2.61, 48.44], [1.7, 6.9, 47.09], [-0.66, 8.32, 47.31], [-1.76, 6.76, 47.13], [-1.71, 2.02, 46.94], [-0.68, 3.51, 46.87], [-2.79, 5.26, 46.84], [-0.14, 9.1, 45.58], [1.08, 6.0, 45.5], [0.5, 2.82, 45.58], [-1.7, 4.41, 45.58], [-0.79, 6.03, 45.56], [-2.69, 2.79, 45.54], [-0.68, 1.34, 45.54], [1.71, 4.23, 45.57], [-2.78, 5.28, 44.29], [-0.67, 3.52, 44.29], [-1.72, 2.0, 44.1], [-1.72, 6.79, 44.1], [-0.67, 8.31, 43.92], [1.67, 6.88, 43.92], [-0.12, 4.34, 42.64], [-3.32, 4.46, 42.64], [0.5, 7.59, 42.64], [2.72, 6.0, 42.64], [-0.76, 1.22, 42.64], [1.76, 4.38, 42.64], [-0.69, 6.15, 42.64], [-2.76, 2.64, 42.64], [1.67, 6.88, 41.36], [-0.67, 8.31, 41.36], [-1.72, 6.79, 41.17], [-1.72, 2.0, 41.17], [-0.67, 3.52, 40.99], [-2.78, 5.28, 40.99], [-0.12, 9.13, 39.71], [1.13, 6.06, 39.71], [0.5, 2.8, 39.71], [-1.72, 4.4, 39.71], [-0.76, 6.01, 39.71], [-2.68, 2.78, 39.71], [-0.69, 1.36, 39.71], [1.68, 4.24, 39.71], [-2.78, 5.28, 38.43], [-0.67, 3.52, 38.43], [-1.72, 2.0, 38.25], [-1.72, 6.79, 38.25], [-0.67, 8.31, 38.06], [1.67, 6.88, 38.06], [-0.12, 4.34, 36.78], [-3.32, 4.46, 36.78], [0.5, 7.59, 36.78], [2.72, 6.0, 36.78], [-0.76, 1.22, 36.78], [1.76, 4.38, 36.78], [-0.69, 6.15, 36.78], [-2.76, 2.64, 36.78], [1.67, 6.88, 35.5], [-0.67, 8.31, 35.5], [-1.72, 6.79, 35.32], [-1.72, 2.0, 35.32], [-0.67, 3.52, 35.13], [-2.78, 5.28, 35.13], [-0.2, 9.12, 33.82], [1.13, 6.02, 33.84], [0.5, 2.8, 33.83], [-1.71, 4.44, 33.86], [-0.75, 6.04, 33.85], [-2.73, 2.82, 33.93], [-0.72, 1.36, 33.84], [1.7, 4.22, 33.85], [-2.77, 5.23, 32.52], [-0.68, 3.52, 32.59], [-1.83, 2.13, 32.56], [-1.71, 6.73, 32.27], [-0.58, 8.34, 32.06], [1.79, 6.93, 32.18], [-0.15, 4.26, 30.73], [-3.19, 4.48, 30.72], [0.54, 7.52, 30.93], [2.66, 5.8, 31.14], [3.53, 6.76, 30.01], [1.7, 4.4, 31.08], [-0.51, 6.09, 31.03], [-2.59, 2.61, 30.99], [1.08, 7.53, 29.21], [-1.73, 1.93, 29.51], [-0.13, 2.67, 29.68]], "largest_force_eV_per_A": 0.047}, "notes_on_the_results": {"warnings": ["r²SCAN inverts InGaSb₂'s bands, at least with spin–orbit coupling, so its shifts are those of its p and s levels at Γ, which were told apart once beforehand. Its edges are less sure for that.", "Alone, the slab of CoAl₂O₄ has states deep in its gap, as a face that isn't fully reconstructed does. Its bare levels, the dipole and the work may therefore be far from a real surface's, and so may the line-up where the crystals hardly bond.", "The joined cell has rearranged, moving an atom of O in CoAl₂O₄ by 1.3 Å, and another search could end elsewhere."]}, "run_times": ["structure search with the learned potential PET-MAD and D3 (256 atoms): 787 s on 16 vCPUs (Intel Xeon).", "r²SCAN+rVV10 potentials and edges of a bulk crystal in our DFT code, 2 runs (4 to 14 atoms): 4 to 10 s each on 16 vCPUs (AMD EPYC).", "HSE06 band edges of a bulk crystal in our DFT code, 2 runs (4 to 14 atoms): 6 to 35 s each on 16 vCPUs (AMD EPYC).", "r²SCAN+rVV10 relaxation of a slab in our DFT code, 5 runs (60 to 256 atoms): 59 to 3,215 s each on 16 vCPUs (Intel Xeon).", "r²SCAN+rVV10 single point of a slab in our DFT code, 2 runs (256 atoms): 990 to 1,050 s each on 60 vCPUs (Intel Xeon).", "r²SCAN+rVV10 single point of a slab in our DFT code, 3 runs (60 to 196 atoms): 79 to 432 s each on 16 vCPUs (Intel Xeon)."]}